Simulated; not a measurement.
{"material": "I4/mmm SrGa₄(112) on Fm-3m PbS(100)", "family": "metals on semiconductors and insulators", "design": {"substrate": "PbS", "film": "SrGa4", "fit": 1}, "method": "One abrupt interface between two stoichiometric slabs in vacuum, at 0 K, with the film strained to the substrate. Indices are on the axes of each space group's standard setting. Each crystal was relaxed beforehand in r²SCAN+rVV10 in VASP. The learned potential PET-MAD ranked its faces and endings, and with D3 chose the arrangement, and but for magnetic metals and some other magnets set the film's thinning and inner displacements and each slab's far face, which DFT holds as they are. r²SCAN+rVV10 in our DFT code (PAW, 480 eV, dipole correction) relaxed up to 6 Å on each side of the interface, and the same atoms of each slab alone, for up to three pairs of endings. The values are those of the pair with the highest work of separation less the cost of its two cuts, which is the potential's less what the bare slabs gain in DFT. Band edges are those of the unstrained bulk crystals in HSE06, plus any spin–orbit shift, lined up by the atoms' potentials in each slab's middle, and followed to the interface along any field there. The spin–orbit shifts of PbS are HSE06's own, on that build. They're how far the whole zone's edges move, against the mean potential, when the coupling is turned on.", "check_against_measurements": {"summary": "The barriers were compared with published measurements on 249 pairs, whatever face was measured and with a pair's two barriers related by its measured gap, and were 0.45 eV off for electrons and 0.53 for holes (root mean square), with the largest misses on wide gaps. Their differences between two substrates under one metal beat predicting none, though for electrons only narrowly without the gaps of over 5 eV, but those between two metals on one substrate didn't: they were 0.44 eV off against 0.38, though 70% of those measured at 0.2 eV or more had the right sign. The works were compared with those of 62 pairs, mostly from liquid drops on ceramics or glass and then raised by 28% (the median by which the solid metals' calculated surface energies exceed their liquids' measured surface tensions), and were 0.76 J/m² too high on average, most of all on nitrides, SiC and diamond, and their differences were worse than predicting none (1.04 against 0.54 J/m²). The dipole is unchecked. Where two metals' barriers were calculated to differ by 0.65 eV or more, the measured difference was typically a third of that, so a ranking of metals is the calculation's, and may not hold in real contacts. The 25 electron barriers that were calculated at 0.6 eV or less, with 1.5 eV or more for holes, were 0.5 eV too low on average. About a fifth of the library was added after this comparison: most of its magnets, ordered alloys and semimetals, every crystal of over 24 atoms, and those with Pr, Nd or a noble gas. Eleven electron barriers with those metals, seven of them Cr's, were then 0.77 eV off, or 0.43 without Cr on BN, which was 2.2 eV too low. Three more were stopped unfinished.", "properties": {"electron barrier": {"bar": "missed, with an error in a change of substrate of 0.63 eV, against a bar of 0.40 and 1.31 for predicting no change", "least_change_taken_as_resolved": "0.65 eV"}, "hole barrier": {"bar": "missed, with an error in a change of substrate of 0.80 eV, against a bar of 0.40 and 1.71 for predicting no change", "least_change_taken_as_resolved": "0.8 eV"}}, "failed": {"a barrier's change between two metals on one substrate": "an error of 0.44 eV, against a bar of 0.40 and 0.38 for predicting no change", "work of separation": "an error in a change of 1.04 J/m², against a bar of 0.45 and 0.54 for predicting no change"}}, "known_limit": "Against measurements of liquid metals on crystals with a gap, this method's works of separation did worse than predicting no change. They are those of ideal, clean faces, and can be many times the measured ones, above all on diamond, SiC and nitrides. Our DFT code often warns that a k-mesh, which is shifted off Γ, lacks the crystal's symmetry. For 107 bulk crystals with that warning, the HSE06 gaps were within 0.1 eV of VASP's. Its effect on the slabs is untested.", "warnings": ["Nothing tests how far the two crystals would react in time, or whether this interface could be grown. Other faces, endings or oxygen contents can give very different values."], "caution": "Some of these results are doubtful; see the notes after them.", "substrate": {"formula": "PbS", "space_group": "Fm-3m", "lattice_lengths_A": [5.944, 5.944, 5.944], "face": "(100)", "cells_in_the_ending": 1, "outer_planes_before_relaxing": "PbS, PbS at 3.0 Å", "on_the_relaxed_bare_face": "each element's outermost atom lies at a depth of 0.0 Å for Pb and 0.0 Å for S", "hse06_gap_eV": 0.3, "r2scan_rvv10_gap_without_spin_orbit_coupling_eV": 0.59, "spin_orbit_coupling_included": true, "bare_ionisation_energy_eV": 4.4, "bare_electron_affinity_eV": 4.1}, "film": {"formula": "SrGa4", "space_group": "I4/mmm", "lattice_lengths_A": [4.405, 4.405, 10.643], "face": "(112)", "cells_in_the_ending": 1, "outer_planes_before_relaxing": "Ga, SrGa₂ at 0.6 Å, Ga at 1.3 Å, Ga at 2.7 Å", "on_the_relaxed_bare_face": "each element's outermost atom lies at a depth of 0.0 Å for Ga and 0.4 Å for Sr", "note": "The lattice lengths are the unstrained crystal's, and the bare levels the strained film's.", "bare_work_function_eV": 3.88}, "fit": "1 cell of SrGa₄(112) on 2 of PbS(100), with [1-10] along [001], in 35.3 Å² and 57 atoms; the film is strained by −3.6% and −4.6% in the plane and +3.5% along its normal", "values": {"electron_barrier_eV": null, "hole_barrier_eV": null, "work_of_separation_J_per_m2": 0.82, "shortest_distance_across_A": 2.52, "interface_dipole_eV": null}, "standard_errors": {"electron_barrier_eV": null, "hole_barrier_eV": null, "interface_dipole_eV": null}, "definitions": {"electron_barrier_eV": "The substrate's conduction edge less the Fermi level.", "hole_barrier_eV": "The Fermi level less the substrate's valence edge.", "work_of_separation_J_per_m2": "The energy to part the interface into two relaxed slabs, with the film still strained.", "shortest_distance_across_A": "The shortest distance between an atom of the substrate and one of the film.", "interface_dipole_eV": "How far joining raises the film's levels against the substrate's, from where a common vacuum level puts them.", "standard_errors": "Rough allowances for tied endings, a field in a slab, charge in r²SCAN's bands or a semimetal's gap on the k-mesh. They aren't statistical, and leave out the method's own error."}, "search": ["the learned potential PET-MAD, with D3's dispersion, relaxed 32 placings, and has a work of separation of 0.81 J/m² for this one", "PbS ends, before relaxing and in one cell of its face, in PbS, PbS at 3.0 Å", "SrGa₄ ends, before relaxing and in one cell of its face, in Ga, SrGa₂ at 0.6 Å, Ga at 1.3 Å, Ga at 2.7 Å"], "other_endings": [], "bonding": "shortest distance across 2.52 Å (Ga–S, the film's atom first); contacts within 1.17 times their covalent radii and 0.7 Å of both atoms' shortest: Ga–S 2.8 per nm² at 2.52 Å, Sr–S 2.8 per nm² at 3.02 Å", "structure": {"cell_A": [[4.203, 4.203, 0.0], [-4.203, 4.203, 0.0], [0.0, 0.0, 50.4]], "symbols": "Pb S Pb S Pb S Pb S Pb S Pb S Pb S Pb S Pb S Pb S Pb S Pb S Pb S Pb S Pb S Pb S Ga Sr Ga Ga Ga Ga Sr Ga Ga Ga Ga Sr Ga Ga Ga Ga Sr Ga Ga Ga Ga Sr Ga Ga Ga", "substrate_atoms": 32, "positions_from_the_learned_potential_A": [[-2.1, 6.31, 7.56], [0.01, 0.01, 7.61], [-4.2, 4.2, 10.38], [-2.1, 6.3, 10.34], [2.1, 2.1, 13.49], [0.0, 0.0, 13.49], [0.0, 0.0, 16.46], [2.1, 2.1, 16.46], [2.1, 2.1, 19.43], [0.0, 0.0, 19.43], [0.0, 0.0, 22.41], [-2.1, 6.3, 22.41], [2.07, 2.13, 25.39], [-4.19, 4.19, 25.38], [0.09, 8.31, 28.3], [2.07, 2.17, 28.32], [-2.1, 2.1, 7.56], [0.01, 4.21, 7.61], [0.0, 4.2, 10.38], [-2.1, 2.1, 10.34], [-2.1, 2.1, 13.49], [0.0, 4.2, 13.49], [-0.0, 4.2, 16.46], [-2.1, 2.1, 16.46], [2.1, 6.3, 19.43], [-0.0, 4.2, 19.43], [-0.0, 4.2, 22.41], [-2.1, 2.1, 22.41], [2.13, 6.27, 25.33], [-0.02, 4.21, 25.41], [-0.09, 4.3, 28.37], [-1.9, 1.91, 28.38], [-3.68, 3.7, 42.84], [1.76, 2.45, 42.48], [-1.25, 3.67, 42.43], [0.55, 5.47, 42.44], [-1.16, 1.18, 42.05], [-0.73, 4.94, 40.16], [-3.59, 3.6, 39.55], [1.75, 4.75, 39.72], [-0.53, 2.46, 39.72], [1.92, 2.3, 39.08], [-1.78, 1.78, 37.48], [-0.43, 4.64, 36.87], [0.67, 1.54, 36.88], [2.68, 3.54, 36.87], [-3.28, 3.3, 36.27], [1.44, 2.77, 34.68], [-1.46, 1.48, 34.13], [-0.32, 6.85, 34.0], [-2.63, 4.54, 34.0], [-0.14, 4.36, 33.66], [-3.87, 3.89, 31.59], [1.64, 2.58, 31.28], [-1.36, 3.81, 31.42], [0.42, 5.58, 31.43], [-1.4, 1.42, 30.77]], "relaxed_positions_A": [[-2.1, 6.31, 7.56], [0.01, 0.01, 7.61], [-4.2, 4.2, 10.38], [-2.1, 6.3, 10.34], [2.1, 2.1, 13.49], [0.0, 0.0, 13.49], [0.0, 0.0, 16.46], [2.1, 2.1, 16.46], [2.1, 2.1, 19.43], [0.0, 0.0, 19.43], [0.0, 0.0, 22.41], [-2.1, 6.3, 22.41], [2.09, 2.11, 25.39], [-4.18, 4.18, 25.39], [0.14, 8.27, 28.34], [2.11, 2.11, 28.33], [-2.1, 2.1, 7.56], [0.01, 4.21, 7.61], [0.0, 4.2, 10.38], [-2.1, 2.1, 10.34], [-2.1, 2.1, 13.49], [0.0, 4.2, 13.49], [0.0, 4.2, 16.46], [-2.1, 2.1, 16.46], [2.1, 6.3, 19.43], [0.0, 4.2, 19.43], [0.0, 4.2, 22.41], [-2.1, 2.1, 22.41], [2.15, 6.25, 25.34], [-0.01, 4.21, 25.41], [-0.06, 4.27, 28.38], [-1.88, 1.89, 28.35], [-3.68, 3.69, 42.86], [1.77, 2.45, 42.51], [-1.24, 3.66, 42.46], [0.56, 5.46, 42.46], [-1.15, 1.17, 42.08], [-0.72, 4.93, 40.18], [-3.58, 3.59, 39.57], [1.76, 4.74, 39.74], [-0.52, 2.46, 39.74], [1.92, 2.3, 39.1], [-1.77, 1.77, 37.5], [-0.42, 4.63, 36.9], [0.68, 1.54, 36.9], [2.69, 3.53, 36.89], [-3.27, 3.29, 36.29], [1.44, 2.78, 34.67], [-1.46, 1.48, 34.15], [-0.33, 6.86, 33.98], [-2.64, 4.55, 33.98], [-0.14, 4.36, 33.66], [-3.91, 3.92, 31.58], [1.61, 2.61, 31.27], [-1.39, 3.84, 31.43], [0.37, 5.61, 31.43], [-1.44, 1.45, 30.78]], "largest_force_eV_per_A": 0.02}, "notes_on_the_results": {"warnings": ["Spin–orbit coupling may close or invert PbS's gap, so its edges may be out by a few tenths of an eV.", "The Fermi level has reached r²SCAN's own conduction band, whose carriers hold it back, so the barriers are less sure. The edges are read just behind the relaxed atoms.", "The comparison with measurements had no search of the whole zone, and took every spin–orbit shift from r²SCAN, so it doesn't test how the edges of PbS are found here."], "why_null": "Values of electron_barrier_eV, hole_barrier_eV and interface_dipole_eV that aren't known to be sound are left out."}, "run_times": ["structure search with the learned potential PET-MAD and D3 (57 atoms): 109 s on 16 vCPUs (AMD EPYC).", "r²SCAN+rVV10 potentials and edges of a bulk crystal in our DFT code (2 atoms): 5 s on 16 vCPUs (AMD EPYC).", "HSE06 band edges of a bulk crystal in our DFT code (2 atoms): 8 s on 16 vCPUs (AMD EPYC).", "r²SCAN+rVV10 relaxation of a slab in our DFT code, 3 runs (25 to 57 atoms): 35 to 152 s each on 16 vCPUs (AMD EPYC).", "r²SCAN+rVV10 single point of a slab in our DFT code, 3 runs (25 to 57 atoms): 21 to 121 s each on 16 vCPUs (AMD EPYC).", "HSE06 band edges of PbS, at listed points and over the zone, in our DFT code (2 atoms): 9 s on 16 vCPUs (AMD EPYC).", "HSE06 band edges of PbS over the zone, without and with spin–orbit coupling, each started from r²SCAN, in our DFT code (2 atoms): 54 s on 16 vCPUs (Intel Xeon)."]}